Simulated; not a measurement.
{"material": "P4/nmm CaHCl(001) on Fd-3m ZnGa₂O₄(100)", "family": "junctions of semiconductors and insulators", "design": {"substrate": "ZnGa2O4", "film": "CaHCl", "fit": 1}, "method": "One abrupt interface between two stoichiometric slabs in vacuum, at 0 K, with the film strained to the substrate. Indices are on the axes of each space group's standard setting. Each crystal was relaxed beforehand in r²SCAN+rVV10 in VASP. The learned potential PET-MAD ranked its faces and endings, and with D3 chose the arrangement, and but for magnetic metals and some other magnets set the film's thinning and inner displacements and each slab's far face, which DFT holds as they are. r²SCAN+rVV10 in our DFT code (PAW, 480 eV, dipole correction) relaxed up to 6 Å on each side of the interface, and the same atoms of each slab alone, for up to three pairs of endings. The values are those of the pair with the highest work of separation less the cost of its two cuts, which is the potential's less what the bare slabs gain in DFT. A further search with PET-MAD and D3 then tried ZnGa₂O₄(100) ending in a chessboard of its tetrahedral cations, which needs a doubled cell. Its best pair of endings was relaxed in the same way, with its next if that was within 0.5 J/m², unless the potential put them over 1.5 J/m² behind the first search's best. They're ranked against single points of the first search's leading pair on that build, whose relaxed bare film they use where they share it. In that ranking the cuts' costs are from the bare slabs' DFT energies, with the potential's allowance for one face of a slab having relaxed more than the other. Any lead of under 0.4 J/m² then counts as a tie. Band edges are those of the unstrained bulk crystals in HSE06, plus any spin–orbit shift, lined up by the atoms' potentials in each slab's middle, and followed to the interface along any field there. The spin–orbit shifts of ZnGa₂O₄ are from r²SCAN in VASP. For ZnGa₂O₄, VASP's first run ended with a residual of over 0.02 in its density, so the shifts are a second's, which left the kinetic energy's density unmixed.", "check_against_measurements": {"summary": "The valence offsets were compared with published measurements on 103 pairs, whatever face was measured, and the conduction offsets on 40, many of them derived from measured gaps. They were 0.91 and 0.93 eV off (root mean square). Half of the valence offsets were within 0.38 eV, but 19 missed by over 1 eV, and the worst by 3.9 eV. Sorted afterwards, those with a face that is said to be made neutral by a partly filled plane, or with a warning of a field, did no better than predicting no change, and those with a gap of over 6 eV were about 1.2 eV off. The work and the dipole are unchecked. About a fifth of the library was added after this comparison: most of its magnets, ordered alloys and semimetals, every crystal of over 24 atoms, and those with Pr, Nd or a noble gas.", "properties": {"valence offset": {"bar": "missed, with a mean error in a change of 0.92 eV, against a bar of 0.35 and 1.76 for predicting no change", "least_change_taken_as_resolved": "0.95 eV"}, "conduction offset": {"bar": "missed, with a mean error in a change of 0.70 eV, against a bar of 0.35 and 1.42 for predicting no change", "least_change_taken_as_resolved": "0.95 eV"}}}, "known_limit": "Our DFT code often warns that a k-mesh, which is shifted off Γ, lacks the crystal's symmetry. For 107 bulk crystals with that warning, the HSE06 gaps were within 0.1 eV of VASP's. Its effect on the slabs is untested.", "warnings": ["Nothing tests how far the two crystals would react in time, or whether this interface could be grown. Other faces, endings or oxygen contents can give very different values."], "caution": "Some of these results are doubtful; see the notes after them.", "substrate": {"formula": "ZnGa2O4", "space_group": "Fd-3m", "lattice_lengths_A": [8.322, 8.322, 8.322], "face": "(100)", "cells_in_the_ending": 2, "outer_planes_before_relaxing": "Zn, Ga₄O₈ at 1.0 Å, Zn₂ at 2.1 Å", "on_the_relaxed_bare_face": "each element's outermost atom lies at a depth of 0.0 Å for Zn, 0.3 Å for O and 0.5 Å for Ga", "hse06_gap_eV": 4.41, "r2scan_rvv10_gap_without_spin_orbit_coupling_eV": 3.21, "spin_orbit_coupling_included": true, "bare_ionisation_energy_eV": 7.66, "bare_electron_affinity_eV": 3.24}, "film": {"formula": "CaHCl", "space_group": "P4/nmm", "lattice_lengths_A": [3.808, 3.808, 6.808], "face": "(001)", "cells_in_the_ending": 1, "outer_planes_before_relaxing": "Cl, Ca at 1.1 Å, H₂ at 2.4 Å", "on_the_relaxed_bare_face": "each element's outermost atom lies at a depth of 0.0 Å for Cl, 1.2 Å for Ca and 2.5 Å for H", "note": "The lattice lengths are the unstrained crystal's, and the bare levels the strained film's.", "hse06_gap_eV": 4.92, "r2scan_rvv10_gap_without_spin_orbit_coupling_eV": 4.17, "spin_orbit_coupling_included": false, "bare_ionisation_energy_eV": 7.2, "bare_electron_affinity_eV": 2.28}, "fit": "5 cells of CaHCl(001) on 2 of ZnGa₂O₄(100), with [2-10] along [001], in 69.3 Å² and 216 atoms; the film is strained by −2.3% and −2.3% in the plane and +3.8% along its normal", "values": {"valence_offset_eV": -0.48, "conduction_offset_eV": 0.03, "work_of_separation_J_per_m2": 0.37, "shortest_distance_across_A": 2.38, "interface_dipole_eV": -0.93, "alignment": "between types I and II, as the two conduction edges are nearly level"}, "standard_errors": {}, "definitions": {"valence_offset_eV": "The film's valence edge less the substrate's.", "conduction_offset_eV": "The film's conduction edge less the substrate's.", "work_of_separation_J_per_m2": "The energy to part the interface into two relaxed slabs, with the film still strained.", "shortest_distance_across_A": "The shortest distance between an atom of the substrate and one of the film.", "interface_dipole_eV": "How far joining raises the film's levels against the substrate's, from where a common vacuum level puts them."}, "search": ["the learned potential PET-MAD, with D3's dispersion, relaxed 30 placings of 2 pairs of endings in its first search and 32 more in its further one, and has a work of separation of 0.40 J/m² for the reported placing", "ZnGa₂O₄(100) is made neutral by a partly filled outer plane, and ends, before relaxing and in 2 cells of its face, in Zn, Ga₄O₈ at 1.0 Å, Zn₂ at 2.1 Å", "CaHCl ends, before relaxing and in one cell of its face, in Cl, Ca at 1.1 Å, H₂ at 2.4 Å"], "other_endings": null, "bonding": "shortest distance across 2.38 Å (Cl–Zn, the film's atom first); contacts within 1.17 times their covalent radii and 0.7 Å of both atoms' shortest: Cl–Zn 1.4 per nm² at 2.38 Å", "structure": {"cell_A": [[5.885, 5.885, 0.0], [-5.885, 5.885, 0.0], [0.0, 0.0, 53.76]], "symbols": "Zn O O O O Ga Ga Ga Ga O O O O Zn Zn O O O O Ga Ga Ga Ga O O O O Zn Zn O O O O Ga Ga Ga Ga O O O O Zn Zn O O O O Ga Ga Ga Ga O O O O Zn Zn O O O O Ga Ga Ga Ga O O O O Zn Zn O O O O Ga Ga Ga Ga O O O O Zn Zn O O O O Ga Ga Ga Ga O O O O Zn Zn O O O O Ga Ga Ga Ga O O O O Zn Zn O O O O Ga Ga Ga Ga O O O O Zn Cl Ca H H Ca Cl Cl Ca H H Ca Cl Cl Ca H H Ca Cl Cl Ca H H Ca Cl Cl Ca H H Ca Cl Cl Ca H H Ca Cl Cl Ca H H Ca Cl Cl Ca H H Ca Cl Cl Ca H H Ca Cl Cl Ca H H Ca Cl Cl Ca H H Ca Cl Cl Ca H H Ca Cl Cl Ca H H Ca Cl Cl Ca H H Ca Cl Cl Ca H H Ca Cl", "substrate_atoms": 126, "positions_from_the_learned_potential_A": [[-0.0, 5.88, 7.36], [-2.87, 4.22, 7.67], [-2.87, 7.55, 7.67], [2.87, 4.22, 7.67], [2.87, 7.55, 7.67], [1.55, 2.85, 7.9], [-1.55, 2.85, 7.9], [1.55, 8.92, 7.91], [-1.55, 8.92, 7.91], [0.0, 7.61, 7.73], [-0.0, 4.16, 7.72], [0.0, 1.7, 7.89], [-0.0, 10.07, 7.9], [-2.98, 5.88, 8.67], [2.98, 5.88, 8.67], [-1.33, 2.96, 9.84], [1.33, 8.81, 9.84], [-1.33, 8.81, 9.84], [1.32, 2.96, 9.84], [0.0, 4.38, 9.93], [-0.0, 1.44, 9.82], [0.0, 10.33, 9.82], [0.0, 7.38, 9.93], [-4.53, 5.88, 9.94], [-1.31, 5.88, 9.9], [1.31, 5.88, 9.9], [4.53, 5.88, 9.94], [2.94, 8.83, 10.94], [-2.94, 8.83, 10.94], [0.0, 7.2, 11.87], [-0.0, 10.44, 11.83], [0.0, 1.33, 11.83], [0.0, 4.57, 11.87], [4.42, 5.88, 11.93], [1.48, 5.88, 11.93], [-1.48, 5.88, 11.93], [-4.42, 5.88, 11.93], [-2.94, 4.56, 12.04], [2.94, 7.21, 12.04], [2.94, 4.56, 12.04], [-2.94, 7.21, 12.04], [0.0, 8.83, 12.97], [0.0, 2.94, 12.97], [1.61, 5.88, 13.92], [-1.61, 5.88, 13.92], [-4.28, 5.88, 13.92], [4.28, 5.88, 13.92], [2.94, 7.36, 14.01], [2.94, 4.41, 14.01], [-2.94, 7.36, 14.01], [-2.94, 4.41, 14.01], [-1.61, 8.83, 14.11], [1.61, 8.83, 14.11], [-1.61, 2.94, 14.11], [1.61, 2.94, 14.11], [0.0, 5.88, 15.06], [0.0, 0.0, 15.06], [-2.94, 4.28, 16.0], [-2.94, 7.49, 16.0], [2.94, 4.28, 16.0], [2.94, 7.49, 16.0], [1.47, 2.94, 16.1], [-1.47, 2.94, 16.1], [1.47, 8.83, 16.1], [-1.47, 8.83, 16.1], [-0.0, 7.49, 16.19], [0.0, 4.28, 16.19], [0.0, 1.61, 16.19], [0.0, 10.16, 16.19], [-2.94, 5.88, 17.14], [2.94, 5.88, 17.14], [-1.34, 2.94, 18.08], [1.34, 8.83, 18.08], [-1.34, 8.83, 18.08], [1.34, 2.94, 18.08], [0.0, 4.41, 18.18], [0.0, 1.47, 18.18], [0.0, 10.3, 18.18], [0.0, 7.36, 18.18], [-4.55, 5.88, 18.27], [-1.34, 5.88, 18.27], [1.34, 5.88, 18.27], [4.55, 5.88, 18.27], [-2.94, 2.94, 19.22], [2.94, 2.94, 19.22], [-0.0, 7.21, 20.15], [0.0, 10.44, 20.16], [0.0, 1.32, 20.15], [-0.0, 4.56, 20.15], [4.41, 5.89, 20.26], [1.48, 5.88, 20.26], [-1.46, 5.88, 20.25], [-4.42, 5.89, 20.25], [-2.95, 4.56, 20.33], [2.94, 7.21, 20.36], [2.95, 4.56, 20.36], [-2.94, 7.21, 20.33], [-0.0, 8.83, 21.24], [-0.0, 2.94, 21.23], [1.58, 5.89, 22.26], [-1.63, 5.89, 22.28], [-4.26, 5.88, 22.28], [4.3, 5.88, 22.26], [2.93, 7.32, 22.36], [2.95, 4.45, 22.36], [-2.93, 7.39, 22.27], [-2.96, 4.39, 22.27], [-1.6, 8.83, 22.38], [1.59, 8.83, 22.38], [-1.63, 2.94, 22.32], [1.63, 2.95, 22.32], [0.02, 5.91, 23.49], [-0.01, 11.75, 23.5], [-2.94, 4.17, 24.38], [-2.94, 7.61, 24.38], [2.93, 4.21, 24.32], [2.96, 7.57, 24.32], [1.39, 3.05, 24.24], [-1.39, 2.84, 24.23], [1.4, 8.73, 24.32], [-1.4, 8.93, 24.32], [-0.08, 7.54, 24.61], [-0.09, 4.22, 24.48], [0.09, 1.67, 24.47], [0.08, 10.12, 24.61], [-2.93, 5.89, 24.88], [-0.58, 7.05, 46.4], [1.77, 8.22, 45.21], [0.0, 8.81, 43.88], [1.18, 6.45, 43.88], [-0.59, 7.04, 42.54], [1.77, 8.22, 41.43], [-0.58, 7.04, 39.28], [1.77, 8.22, 38.17], [0.01, 8.81, 36.82], [1.18, 6.45, 36.82], [-0.58, 7.04, 35.48], [1.77, 8.22, 34.37], [-0.58, 7.04, 32.21], [1.77, 8.22, 31.08], [0.01, 8.81, 29.75], [1.2, 6.47, 29.75], [-0.54, 7.06, 28.39], [1.81, 8.28, 27.3], [2.95, 5.87, 46.4], [-0.58, 1.16, 45.21], [3.54, 7.63, 43.88], [4.71, 5.27, 43.88], [2.94, 5.86, 42.54], [-0.58, 1.16, 41.43], [2.95, 5.86, 39.28], [-0.58, 1.16, 38.17], [3.54, 7.63, 36.82], [4.72, 5.27, 36.82], [2.95, 5.86, 35.48], [-0.58, 1.16, 34.37], [2.95, 5.86, 32.21], [-0.59, 1.14, 31.08], [3.53, 7.62, 29.77], [4.69, 5.26, 29.75], [2.95, 5.87, 28.32], [-0.59, 1.17, 27.38], [-1.76, 3.52, 46.4], [0.59, 4.69, 45.21], [-1.17, 5.28, 43.88], [0.0, 2.92, 43.88], [-1.76, 3.51, 42.54], [0.6, 4.69, 41.43], [-1.76, 3.51, 39.28], [0.6, 4.69, 38.17], [-1.17, 5.27, 36.82], [0.01, 2.92, 36.82], [-1.76, 3.51, 35.48], [0.6, 4.69, 34.37], [-1.76, 3.51, 32.21], [0.61, 4.71, 31.08], [-1.18, 5.3, 29.77], [0.0, 2.92, 29.81], [-1.74, 3.5, 28.48], [0.6, 4.68, 27.38], [1.77, 2.34, 46.4], [-1.76, 9.4, 45.21], [2.36, 4.1, 43.88], [-2.35, 7.63, 43.88], [1.77, 2.33, 42.54], [-1.76, 9.39, 41.43], [1.77, 2.33, 39.28], [-1.76, 9.39, 38.17], [2.36, 4.1, 36.82], [-2.35, 7.63, 36.82], [1.77, 2.33, 35.48], [-1.76, 9.39, 34.37], [1.77, 2.33, 32.21], [-1.76, 9.4, 31.08], [2.37, 4.11, 29.77], [-2.34, 7.61, 29.76], [1.75, 2.35, 28.48], [-1.8, 9.34, 27.3], [0.59, 10.58, 46.4], [-2.94, 5.87, 45.21], [-4.7, 6.46, 43.88], [-3.53, 4.1, 43.88], [0.59, 10.57, 42.54], [-2.94, 5.86, 41.43], [0.6, 10.57, 39.28], [-2.94, 5.86, 38.17], [-4.7, 6.45, 36.82], [-3.52, 4.1, 36.82], [0.6, 10.57, 35.48], [-2.94, 5.86, 34.37], [0.6, 10.57, 32.21], [-2.94, 5.87, 31.11], [-4.69, 6.43, 29.77], [-3.53, 4.12, 29.76], [0.55, 10.56, 28.38], [-2.94, 5.87, 27.34]], "relaxed_positions_A": [[-0.0, 5.88, 7.36], [-2.87, 4.22, 7.67], [-2.87, 7.55, 7.67], [2.87, 4.22, 7.67], [2.87, 7.55, 7.67], [1.55, 2.85, 7.9], [-1.55, 2.85, 7.9], [1.55, 8.92, 7.91], [-1.55, 8.92, 7.91], [0.0, 7.61, 7.73], [-0.0, 4.16, 7.72], [0.0, 1.7, 7.89], [-0.0, 10.07, 7.9], [-2.98, 5.88, 8.67], [2.98, 5.88, 8.67], [-1.33, 2.96, 9.84], [1.33, 8.81, 9.84], [-1.33, 8.81, 9.84], [1.32, 2.96, 9.84], [0.0, 4.38, 9.93], [-0.0, 1.44, 9.82], [0.0, 10.33, 9.82], [0.0, 7.38, 9.93], [-4.53, 5.88, 9.94], [-1.31, 5.88, 9.9], [1.31, 5.88, 9.9], [4.53, 5.88, 9.94], [2.94, 8.83, 10.94], [-2.94, 8.83, 10.94], [0.0, 7.2, 11.87], [-0.0, 10.44, 11.83], [0.0, 1.33, 11.83], [0.0, 4.57, 11.87], [4.42, 5.88, 11.93], [1.48, 5.88, 11.93], [-1.48, 5.88, 11.93], [-4.42, 5.88, 11.93], [-2.94, 4.56, 12.04], [2.94, 7.21, 12.04], [2.94, 4.56, 12.04], [-2.94, 7.21, 12.04], [0.0, 8.83, 12.97], [0.0, 2.94, 12.97], [1.61, 5.88, 13.92], [-1.61, 5.88, 13.92], [-4.28, 5.88, 13.92], [4.28, 5.88, 13.92], [2.94, 7.36, 14.01], [2.94, 4.41, 14.01], [-2.94, 7.36, 14.01], [-2.94, 4.41, 14.01], [-1.61, 8.83, 14.11], [1.61, 8.83, 14.11], [-1.61, 2.94, 14.11], [1.61, 2.94, 14.11], [0.0, 5.88, 15.06], [0.0, 0.0, 15.06], [-2.94, 4.28, 16.0], [-2.94, 7.49, 16.0], [2.94, 4.28, 16.0], [2.94, 7.49, 16.0], [1.47, 2.94, 16.1], [-1.47, 2.94, 16.1], [1.47, 8.83, 16.1], [-1.47, 8.83, 16.1], [0.0, 7.49, 16.19], [0.0, 4.28, 16.19], [0.0, 1.61, 16.19], [0.0, 10.16, 16.19], [-2.94, 5.88, 17.14], [2.94, 5.88, 17.14], [-1.34, 2.94, 18.08], [1.34, 8.83, 18.08], [-1.34, 8.83, 18.08], [1.34, 2.94, 18.08], [0.0, 4.41, 18.18], [0.0, 1.47, 18.18], [0.0, 10.3, 18.18], [0.0, 7.36, 18.18], [-4.55, 5.88, 18.27], [-1.34, 5.88, 18.27], [1.34, 5.88, 18.27], [4.55, 5.88, 18.27], [-2.94, 2.94, 19.22], [2.94, 2.94, 19.22], [-0.0, 7.21, 20.15], [0.0, 10.44, 20.15], [0.0, 1.33, 20.15], [-0.0, 4.56, 20.15], [4.41, 5.89, 20.26], [1.48, 5.88, 20.26], [-1.47, 5.88, 20.26], [-4.42, 5.89, 20.26], [-2.95, 4.56, 20.33], [2.94, 7.21, 20.35], [2.95, 4.56, 20.35], [-2.94, 7.21, 20.33], [-0.0, 8.83, 21.25], [0.0, 2.94, 21.24], [1.59, 5.88, 22.25], [-1.62, 5.89, 22.27], [-4.26, 5.88, 22.27], [4.3, 5.88, 22.25], [2.93, 7.32, 22.36], [2.95, 4.45, 22.36], [-2.93, 7.38, 22.28], [-2.95, 4.39, 22.28], [-1.6, 8.83, 22.37], [1.6, 8.83, 22.37], [-1.63, 2.94, 22.32], [1.63, 2.94, 22.32], [0.01, 5.91, 23.49], [-0.01, 11.75, 23.49], [-2.94, 4.19, 24.35], [-2.95, 7.58, 24.35], [2.93, 4.2, 24.31], [2.95, 7.57, 24.31], [1.39, 3.04, 24.23], [-1.39, 2.84, 24.23], [1.4, 8.73, 24.31], [-1.4, 8.92, 24.31], [-0.08, 7.54, 24.57], [-0.09, 4.22, 24.46], [0.08, 1.67, 24.46], [0.08, 10.11, 24.57], [-2.94, 5.88, 24.95], [-0.58, 7.05, 46.43], [1.77, 8.23, 45.24], [0.0, 8.81, 43.91], [1.18, 6.46, 43.91], [-0.59, 7.05, 42.57], [1.77, 8.22, 41.47], [-0.58, 7.04, 39.31], [1.77, 8.22, 38.2], [0.01, 8.81, 36.86], [1.18, 6.46, 36.85], [-0.58, 7.05, 35.51], [1.77, 8.22, 34.4], [-0.58, 7.04, 32.24], [1.77, 8.22, 31.15], [0.01, 8.81, 29.81], [1.2, 6.48, 29.8], [-0.54, 7.06, 28.47], [1.8, 8.29, 27.32], [2.95, 5.87, 46.43], [-0.58, 1.16, 45.24], [3.54, 7.64, 43.91], [4.71, 5.28, 43.91], [2.94, 5.87, 42.57], [-0.58, 1.16, 41.47], [2.95, 5.87, 39.31], [-0.58, 1.16, 38.2], [3.54, 7.63, 36.86], [4.71, 5.28, 36.85], [2.95, 5.87, 35.51], [-0.58, 1.16, 34.4], [2.95, 5.87, 32.24], [-0.59, 1.15, 31.15], [3.52, 7.62, 29.82], [4.7, 5.26, 29.8], [2.95, 5.87, 28.42], [-0.58, 1.17, 27.41], [-1.76, 3.52, 46.43], [0.59, 4.69, 45.24], [-1.17, 5.28, 43.91], [0.0, 2.93, 43.91], [-1.76, 3.52, 42.57], [0.6, 4.69, 41.47], [-1.76, 3.51, 39.31], [0.6, 4.69, 38.2], [-1.17, 5.28, 36.86], [0.01, 2.93, 36.85], [-1.76, 3.51, 35.51], [0.6, 4.69, 34.4], [-1.76, 3.51, 32.24], [0.6, 4.71, 31.15], [-1.18, 5.3, 29.81], [0.01, 2.93, 29.86], [-1.74, 3.49, 28.55], [0.6, 4.68, 27.41], [1.77, 2.34, 46.43], [-1.76, 9.4, 45.24], [2.36, 4.11, 43.91], [-2.35, 7.63, 43.91], [1.77, 2.34, 42.57], [-1.76, 9.4, 41.47], [1.77, 2.34, 39.31], [-1.76, 9.4, 38.2], [2.36, 4.1, 36.86], [-2.35, 7.63, 36.85], [1.77, 2.34, 35.51], [-1.76, 9.4, 34.4], [1.77, 2.34, 32.24], [-1.76, 9.4, 31.15], [2.37, 4.11, 29.82], [-2.34, 7.62, 29.8], [1.75, 2.36, 28.55], [-1.79, 9.33, 27.32], [0.59, 10.58, 46.43], [-2.94, 5.87, 45.24], [-4.7, 6.46, 43.91], [-3.53, 4.1, 43.91], [0.59, 10.58, 42.57], [-2.94, 5.87, 41.47], [0.6, 10.58, 39.31], [-2.94, 5.87, 38.2], [-4.7, 6.46, 36.86], [-3.52, 4.1, 36.85], [0.6, 10.58, 35.51], [-2.94, 5.87, 34.4], [0.6, 10.58, 32.24], [-2.94, 5.87, 31.17], [-4.69, 6.44, 29.81], [-3.53, 4.12, 29.8], [0.55, 10.57, 28.47], [-2.93, 5.87, 27.34]], "largest_force_eV_per_A": 0.078}, "notes_on_the_results": {"warnings": ["ZnGa₂O₄'s bare levels, and so the dipole, are those of its partly filled plane, and may be far from a real surface's. So may the line-up, where the crystals hardly bond.", "The comparison with measurements was made on an earlier build than this pair's runs, and wasn't repeated on theirs."], "why_null": "Values of other_endings that aren't known to be sound are left out."}, "run_times": ["structure search with the learned potential PET-MAD and D3 (216 atoms): 763 s on 16 vCPUs (AMD EPYC).", "r²SCAN+rVV10 potentials and edges of a bulk crystal in our DFT code, 2 runs (6 to 14 atoms): 4 s each on 16 vCPUs (AMD EPYC).", "HSE06 band edges of a bulk crystal in our DFT code, 2 runs (6 to 14 atoms): 6 to 18 s each on 16 vCPUs (AMD EPYC, Intel Xeon).", "r²SCAN+rVV10 relaxation of a slab in our DFT code, 5 runs (90 to 216 atoms): 39 to 1,767 s each on 16 vCPUs (Intel Xeon).", "r²SCAN+rVV10 single point of a slab in our DFT code, 2 runs (216 atoms): 212 to 226 s each on 60 vCPUs (AMD EPYC, Intel Xeon).", "r²SCAN+rVV10 single point of a slab in our DFT code, 3 runs (90 to 126 atoms): 58 to 129 s each on 16 vCPUs (AMD EPYC, Intel Xeon).", "structure search with the learned potential PET-MAD and D3 (216 atoms): 707 s on 16 vCPUs (AMD EPYC).", "r²SCAN+rVV10 single point of a slab in our DFT code, 2 runs (216 atoms): 423 to 562 s each on 32 vCPUs (Intel Xeon).", "r²SCAN+rVV10 single point of a slab in our DFT code, 3 runs (90 to 126 atoms): 45 to 137 s each on 16 vCPUs (AMD EPYC, Intel Xeon).", "potentials and band edges of a bulk crystal in our DFT code, in r²SCAN+rVV10, 2 runs (6 to 14 atoms): 7 to 8 s each on 16 vCPUs (Intel Xeon).", "r²SCAN+rVV10 relaxation of a slab in our DFT code, 2 runs (126 to 216 atoms): 43 to 246 s each on 16 vCPUs (AMD EPYC).", "energies of bare slabs, with their faces cut and relaxed, in the learned potential PET-MAD with D3 (126 atoms): 106 s on 4 vCPUs (AMD EPYC).", "HSE06 band edges of ZnGa₂O₄, at listed points and over the zone, in our DFT code (14 atoms): 19 s on 16 vCPUs (AMD EPYC).", "HSE06 band edges of CaHCl, at listed points and over the zone, in our DFT code (6 atoms): 10 s on 16 vCPUs (AMD EPYC)."]}